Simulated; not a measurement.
{"property": "how strain changes a point defect's energies", "host": "silicon", "formula": "Si", "defect": "Te on a site of Si paired with a vacancy of Si", "symbol": "Te_Si–v_Si", "method": "Plane-wave PAW DFT, in a supercell of 256 sites with one k-point away from Γ, Gaussian smearing of 0.01 eV and no symmetry, at 0 K and without vibrations, dispersion or spin–orbit coupling. Each charge starts from its own lowest site, structure and spin, which a search of many sites, rebonded shapes and random moves had found in r²SCAN and HSE06, without strain and with an older build. Other low shapes or spins were tried again here, and any that came lower was taken. HSE06 relaxed the atoms to 0.005 eV/Å without strain, and to 0.01 at each strain of the series. DD-r²SCAN and r²SCAN each moved the atoms again, without strain. Each method has its own lattice and elastic constants, and its cutoff's middle is 390 eV in HSE06, 450 eV in DD-r²SCAN and 450 eV in r²SCAN. DD-r²SCAN is a dielectric-dependent global hybrid on r²SCAN, whose 8.5% of exact exchange is the inverse of r²SCAN's optical permittivity. G₀W₀ gives only the slope of the host's gap, on r²SCAN's orbitals and lattice and among 6×6×6 k-points, and warned that its gap or screening isn't converged. Each relaxed cell was searched for lower electronic states, with an open shell's net spin held. A strained one starts from the unstrained structure and magnetic order, so another form may come lower under strain. Dipoles come from the stress less the perfect supercell's, averaged over the defect's own symmetry. Charged formation energies have Kumagai and Oba's correction, with r²SCAN's static permittivity and its slope in the strain. Their dipoles take the band edge's own slope, in place of the program's estimated offset.", "known_error": "Against measurements, and as a share of their mean size, HSE06 missed the volumes of 12 dopants in Si, Ge, GaAs and diamond by 20% on average, the pressure shifts of 16 levels in Si, Ge, GaAs and InP by 19%, and the traceless dipoles of 6 defects in Si and diamond by 26%, with every clear sign right. Most of those levels' shifts are largely the band's own. No other host was checked, and so no oxide or nitride.", "definitions": "Strain and stress are positive in tension. The conventional cell's a lies along x and its b in the plane of x and y, and tensors are listed as xx, yy, zz, yz, xz and xy. The elastic dipole is minus the formation energy's slope in the strain, with the atoms' chemical potentials fixed. The relaxation volume is that energy's slope in the pressure, where 1 Å³ is 6.24 meV/GPa. It's the crystal's change of volume at a fixed number of sites. An atom's listed neighbours are only its nearest, and may leave out bonds that are over about a tenth longer. So these volumes and the series leave out the new site that a vacancy's atom may take elsewhere, which its formation volume and enthalpy would include. A charged defect's values depend on where its electrons go, and have the Fermi level tied to the valence band's top unless they name the conduction band. Where a strain splits either edge, dipoles and slopes take its mean, while the series takes the highest valence state and the lowest conduction one. Under biaxial strain the crystal is a film on the named plane with a free face, and under uniaxial stress a bar along the named direction with free sides, both by linear elasticity. Slopes are for the printed orientation under each equivalent plane or direction. The series takes at each sign the one that lowers the energy most, as if the defect could turn. Each charge is oriented and turned by itself, so the difference of two charges' printed slopes needn't be a level's.", "notes": ["At the charge 0: Another spin lay close in the search, so the spin is uncertain.", "By the search it can also take the charge -2, at which it wasn't strained."], "host_crystal": {"space_group": "Fd-3m", "a_b_c_Å": {"HSE06": [5.439, 5.439, 5.439], "DD-r²SCAN": [5.438, 5.438, 5.438], "r²SCAN": [5.444, 5.444, 5.444]}, "volume_per_atom_Å3": {"HSE06": 20.11, "DD-r²SCAN": 20.1, "r²SCAN": 20.17}, "bulk_modulus_GPa": {"HSE06": 98, "DD-r²SCAN": 99, "r²SCAN": 97}, "elastic_constants_in_HSE06_GPa": {"C11": 169, "C12": 63, "C44": 81}, "band_gap_eV": {"HSE06": 1.14, "DD-r²SCAN": 1.13, "r²SCAN": 0.77}, "gap_under_pressure_meV_per_GPa": {"HSE06": -17.8, "DD-r²SCAN": -17.0, "r²SCAN": -17.7, "G₀W₀": -15.4}, "dipole_to_add_per_unit_charge_for_the_conduction_band_in_HSE06_eV": [-1.7, -1.7, -1.7, 0.0, 0.0, 0.0]}, "states": [{"charge": 1, "net_spin_μB": 1, "structure_in_HSE06": {"point_group_within_0.04_Å": "m", "in_words": "One Te has 3 Si at 2.58 to 2.60 Å, and lies 0.17 Å from a site of Si, which in the perfect crystal has 4 neighbours at a mean 2.35 Å. A site of Si, which in the perfect crystal has 4 neighbours at a mean 2.35 Å, is empty, with 2 Si at 2.04 Å, 1 Te at 2.19 Å and 1 Si at 2.41 Å from its middle. The host's other largest moves are Si by 0.45 Å and Si by 0.45 Å. The largest moments, in μB, are 0.46 on Si.", "nearest_atoms_Å": ["Te -0.62 -0.62 0.65", "Si 1.70 -0.39 -2.04", "Si -0.39 1.70 -2.04", "Si 2.02 2.02 0.74", "Si 0.69 -2.20 2.21", "Si -2.20 0.69 2.21", "Si -2.19 -2.19 -0.70"]}, "Bader_charges_and_volumes_in_HSE06": "Te -0.63 e and 34.3 Å³", "elastic_dipole_eV": {"HSE06": [-6.5, -6.5, 3.4, -1.5, -1.5, 9.2], "DD-r²SCAN": [-5.3, -5.3, 4.3, -1.4, -1.4, 8.7], "r²SCAN": [-4.7, -4.7, 4.1, -1.4, -1.4, 8.0]}, "relaxation_volume_Å3": {"HSE06": -5.2, "DD-r²SCAN": -3.4, "r²SCAN": -2.9}, "relaxation_volume_with_the_Fermi_level_at_the_conduction_band_Å3": {"HSE06": -8.1, "DD-r²SCAN": -6.2, "r²SCAN": -5.7}, "slopes_of_the_formation_energy": {"meV_per_%_of_biaxial_strain": {"(0 0 1)": {"HSE06": 155, "DD-r²SCAN": 137, "r²SCAN": 123}, "(0 1 0), (1 0 0)": {"HSE06": -17, "DD-r²SCAN": -28, "r²SCAN": -29}}, "meV_per_%_of_strain_under_uniaxial_stress": {"[1 1 0]": {"HSE06": -26, "DD-r²SCAN": -28, "r²SCAN": -28}, "[1 -1 0]": {"HSE06": 171, "DD-r²SCAN": 157, "r²SCAN": 143}, "[1 0 -1], [0 1 -1]": {"HSE06": -24, "DD-r²SCAN": -28, "r²SCAN": -28}, "[0 1 1], [1 0 1]": {"HSE06": 8, "DD-r²SCAN": 2, "r²SCAN": 2}}}}, {"charge": 0, "net_spin_μB": 2, "structure_in_HSE06": {"point_group_within_0.04_Å": "3m", "in_words": "One Te has 3 Si at 2.60 Å, and lies 0.25 Å from a site of Si, which in the perfect crystal has 4 neighbours at a mean 2.35 Å. A site of Si, which in the perfect crystal has 4 neighbours at a mean 2.35 Å, is empty, with 1 Te at 2.11 Å and 3 Si at 2.16 Å from its middle. The largest moments, in μB, are 0.33 on Si, 0.33 on Si and 0.33 on Si.", "nearest_atoms_Å": ["Te -0.61 -0.61 0.61", "Si 1.88 1.88 0.58", "Si 1.88 -0.58 -1.88", "Si -0.58 1.88 -1.88", "Si 0.67 -2.21 2.21", "Si -2.21 0.67 2.21", "Si -2.21 -2.21 -0.67"]}, "Bader_charges_and_volumes_in_HSE06": "Te -0.53 e and 33.4 Å³", "elastic_dipole_eV": {"HSE06": [-2.5, -2.5, -2.5, -2.0, -2.0, 2.0], "DD-r²SCAN": [-1.8, -1.8, -1.8, -2.0, -2.0, 2.0], "r²SCAN": [-1.8, -1.8, -1.8, -1.8, -1.8, 1.8]}, "relaxation_volume_Å3": {"HSE06": -4.1, "DD-r²SCAN": -2.9, "r²SCAN": -2.9}, "slopes_of_the_formation_energy": {"meV_per_%_of_biaxial_strain": {"(0 0 1), (0 1 0), (1 0 0)": {"HSE06": 31, "DD-r²SCAN": 23, "r²SCAN": 22}}, "meV_per_%_of_strain_under_uniaxial_stress": {"[1 1 0], [1 0 -1], [0 1 -1]": {"HSE06": -7, "DD-r²SCAN": -11, "r²SCAN": -9}, "[1 -1 0], [0 1 1], [1 0 1]": {"HSE06": 36, "DD-r²SCAN": 32, "r²SCAN": 30}}}}, {"charge": -1, "net_spin_μB": 1, "structure_in_HSE06": {"point_group_within_0.04_Å": "m", "in_words": "One Te has 3 Si at 2.61 to 2.62 Å, and lies 0.37 Å from a site of Si, which in the perfect crystal has 4 neighbours at a mean 2.35 Å. A site of Si, which in the perfect crystal has 4 neighbours at a mean 2.35 Å, is empty, with 1 Te at 1.98 Å and 3 Si at 2.06 to 2.10 Å from its middle. The host's other largest moves are Si by 0.33 Å and Si by 0.33 Å. The largest moments, in μB, are 0.21 on Si and 0.21 on Si.", "nearest_atoms_Å": ["Te -0.57 -0.57 0.58", "Si 1.71 -0.56 -1.87", "Si -0.56 1.70 -1.88", "Si 1.77 1.77 0.65", "Si -2.20 0.63 2.22", "Si 0.63 -2.20 2.22", "Si -2.21 -2.21 -0.63"]}, "Bader_charges_and_volumes_in_HSE06": "Te -0.40 e and 31.6 Å³", "elastic_dipole_eV": {"HSE06": [-7.0, -7.0, -2.1, 1.1, 1.1, 4.1], "DD-r²SCAN": [-6.1, -6.1, -1.3, 1.3, 1.3, 3.6], "r²SCAN": [-5.8, -5.8, -1.3, 1.5, 1.5, 3.0]}, "relaxation_volume_Å3": {"HSE06": -8.8, "DD-r²SCAN": -7.3, "r²SCAN": -7.1}, "relaxation_volume_with_the_Fermi_level_at_the_conduction_band_Å3": {"HSE06": -5.9, "DD-r²SCAN": -4.5, "r²SCAN": -4.3}, "slopes_of_the_formation_energy": {"meV_per_%_of_biaxial_strain": {"(0 0 1)": {"HSE06": 125, "DD-r²SCAN": 112, "r²SCAN": 106}, "(0 1 0), (1 0 0)": {"HSE06": 39, "DD-r²SCAN": 29, "r²SCAN": 29}}, "meV_per_%_of_strain_under_uniaxial_stress": {"[1 1 0]": {"HSE06": 14, "DD-r²SCAN": 14, "r²SCAN": 17}, "[1 -1 0]": {"HSE06": 102, "DD-r²SCAN": 91, "r²SCAN": 82}, "[1 0 -1], [0 1 -1]": {"HSE06": 29, "DD-r²SCAN": 27, "r²SCAN": 29}, "[0 1 1], [1 0 1]": {"HSE06": 7, "DD-r²SCAN": 0, "r²SCAN": -2}}}}], "levels": [{"transition": "(+1/0)", "above_the_valence_band_eV": {"HSE06": 0.52, "DD-r²SCAN": 0.46, "r²SCAN": 0.28}, "growth_of_its_distance_from_the_valence_band_meV_per_GPa": {"HSE06": 7, "DD-r²SCAN": 3, "r²SCAN": 0}, "growth_of_its_distance_from_the_conduction_band_meV_per_GPa": {"HSE06": -25, "DD-r²SCAN": -20, "r²SCAN": -17}}, {"transition": "(0/-1)", "above_the_valence_band_eV": {"HSE06": 0.94, "DD-r²SCAN": 0.95, "r²SCAN": 0.73}, "growth_of_its_distance_from_the_valence_band_meV_per_GPa": {"HSE06": -29, "DD-r²SCAN": -27, "r²SCAN": -26}, "growth_of_its_distance_from_the_conduction_band_meV_per_GPa": {"HSE06": 12, "DD-r²SCAN": 10, "r²SCAN": 8}}], "agreement_of_the_methods": "Each of the defect's volumes and slopes has 3 methods. Of the 22 that aren't close to zero, they differ on the sign of 1 (the shift of (+1/0) from the valence band), and their range is a median 23% of the largest size. They differ on the order of the charges' volumes.", "series_in_HSE06": {"hydrostatic_pressure": {"volume_change_%": [-1.5, 0.0, 1.5], "pressure_GPa": [1.52, 0.0, -1.42], "band_gap_eV": [1.109, 1.136, 1.162], "charge_+1": {"change_in_formation_energy_meV": [-59, 0, 36], "the_same_at_the_conduction_band_meV": [-86, 0, 61], "mean_distance_from_Te_to_its_3_nearest_Si_Å": [2.579, 2.589, 2.599], "mean_distance_from_an_empty_site_of_Si_to_its_neighbours_Å": [2.124, 2.166, 2.211]}, "charge_0": {"change_in_formation_energy_meV": [-49, 0, 26], "mean_distance_from_Te_to_its_3_nearest_Si_Å": [2.586, 2.596, 2.606], "mean_distance_from_an_empty_site_of_Si_to_its_neighbours_Å": [2.101, 2.147, 2.193]}, "charge_-1": {"change_in_formation_energy_meV": [-93, 0, 69], "mean_distance_from_Te_to_its_3_nearest_Si_Å": [2.6, 2.612, 2.623], "mean_distance_from_an_empty_site_of_Si_to_its_neighbours_Å": [2.009, 2.048, 2.09]}, "(+1/0)_above_the_valence_band_eV": [0.532, 0.522, 0.513], "(0/-1)_above_the_valence_band_eV": [0.899, 0.943, 0.986]}, "biaxial_strain_on_(0 0 1)_unless_another_is_named": {"strain_%": [-2.0, -1.0, 0.0, 1.0, 2.0], "stress_GPa": [-3.92, -1.9, 0.0, 1.8, 3.49], "volume_change_per_unit_strain": 1.26, "band_gap_eV": [0.89, 1.015, 1.136, 0.965, 0.799], "rise_of_the_valence_top_beyond_its_mean_slope_meV": [97, 46, 0, 86, 169], "what_spin–orbit_coupling_would_add_to_that_rise_meV": [0, 0, 0, -14, -16], "charge_+1": {"plane": ["(0 0 1)", "(0 0 1)", null, "(0 1 0)", "(0 1 0)"], "change_in_formation_energy_meV": [-308, -133, 0, 52, 73], "the_same_at_the_conduction_band_meV": [-554, -254, 0, -119, -264], "mean_distance_from_Te_to_its_3_nearest_Si_Å": [2.577, 2.582, 2.589, 2.598, 2.607], "mean_distance_from_an_empty_site_of_Si_to_its_neighbours_Å": [2.108, 2.134, 2.166, 2.202, 2.24]}, "charge_0": {"change_in_formation_energy_meV": [-172, -58, 0, 9, -19], "mean_distance_from_Te_to_its_3_nearest_Si_Å": [2.584, 2.589, 2.596, 2.605, 2.615], "mean_distance_from_an_empty_site_of_Si_to_its_neighbours_Å": [2.079, 2.111, 2.147, 2.187, 2.228]}, "charge_-1": {"plane": ["(0 0 1)", "(0 0 1)", null, "(0 1 0)", "(0 1 0)"], "change_in_formation_energy_meV": [-417, -189, 0, -70, -176], "mean_distance_from_Te_to_its_3_nearest_Si_Å": [2.594, 2.602, 2.612, 2.621, 2.63], "mean_distance_from_an_empty_site_of_Si_to_its_neighbours_Å": [1.987, 2.015, 2.048, 2.083, 2.118]}, "(+1/0)_above_the_valence_band_eV": [0.658, 0.598, 0.522, 0.479, 0.429], "(0/-1)_above_the_valence_band_eV": [0.698, 0.811, 0.943, 0.864, 0.787]}, "uniaxial_stress_along_[1 1 0]_unless_another_is_named": {"strain_%": [-1.0, 0.0, 1.0], "stress_GPa": [-1.76, 0.0, 1.7], "volume_change_per_unit_strain": 0.59, "band_gap_eV": [1.027, 1.136, 1.048], "rise_of_the_valence_top_beyond_its_mean_slope_meV": [74, 0, 40], "what_spin–orbit_coupling_would_add_to_that_rise_meV": [-13, 0, -5], "charge_+1": {"direction": ["[1 -1 0]", null, "[1 1 0]"], "change_in_formation_energy_meV": [-108, 0, 6], "the_same_at_the_conduction_band_meV": [-217, 0, -82], "mean_distance_from_Te_to_its_3_nearest_Si_Å": [2.583, 2.589, 2.589], "mean_distance_from_an_empty_site_of_Si_to_its_neighbours_Å": [2.15, 2.166, 2.181]}, "charge_0": {"direction": ["[1 -1 0]", null, "[1 1 0]"], "change_in_formation_energy_meV": [-48, 0, -13], "mean_distance_from_Te_to_its_3_nearest_Si_Å": [2.589, 2.596, 2.597], "mean_distance_from_an_empty_site_of_Si_to_its_neighbours_Å": [2.126, 2.147, 2.162]}, "charge_-1": {"direction": ["[1 -1 0]", null, "[0 1 1]"], "change_in_formation_energy_meV": [-189, 0, -50], "mean_distance_from_Te_to_its_3_nearest_Si_Å": [2.602, 2.612, 2.62], "mean_distance_from_an_empty_site_of_Si_to_its_neighbours_Å": [2.027, 2.048, 2.069]}, "(+1/0)_above_the_valence_band_eV": [0.582, 0.522, 0.503], "(0/-1)_above_the_valence_band_eV": [0.802, 0.943, 0.906]}}, "run_times": ["r²SCAN relaxation and search for lower states of the perfect supercell, in the DFT code (256 atoms): 158 s on 16 vCPUs (AMD EPYC).", "r²SCAN relaxation, in the DFT code, 10 runs (255 atoms): 313 to 1,125 s each on 8 vCPUs (AMD EPYC 9755).", "HSE06 relaxation and search for lower states of the perfect supercell, in the DFT code (256 atoms): 30 s on one H200.", "HSE06 relaxation and search for lower states, in the DFT code, 3 runs (255 atoms): 43 to 50 s each on one H100.", "HSE06 relaxations and searches for lower states under strain of the perfect supercell, in the DFT code, 3 runs (256 atoms): 59 to 105 s each on one H100.", "HSE06 relaxations and searches for lower states under strain of the perfect supercell, in the DFT code, 3 runs (256 atoms): 61 to 65 s each on one H200.", "HSE06 relaxations and searches for lower states under strain, in the DFT code, 3 runs (255 atoms): 276 to 337 s each on one H100.", "HSE06 relaxation, in the DFT code, 2 runs (255 atoms): 20 to 24 s each on one H100.", "DD-r²SCAN relaxation and search for lower states of the perfect supercell, in the DFT code (256 atoms): 47 s on one H200.", "DD-r²SCAN relaxation and search for lower states, in the DFT code, 3 runs (255 atoms): 57 to 65 s each on one H100.", "r²SCAN relaxation and search for lower states, in the DFT code, 3 runs (255 atoms): 412 to 527 s each on 16 vCPUs (AMD EPYC 9755, Intel Xeon 6975P-C)."]}